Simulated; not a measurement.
{"formula": "Nb2Ni2Sn", "space_group": "P4_2/mnm", "property": "magnetic ground state among collinear orders", "method": {"name": "r²SCAN", "program": "dft", "known_error": "On metals with no moment on V to Ni or in an f shell in our tests, it told rightly whether a magnet has a net moment or is an antiferromagnet in 4 of 7, gave moments to 7 of 18 that have no magnetic order, and made weak magnets' moments several times too large. Its competing phases and elements may have used any of our builds. Put on one zero, their energies agreed within 0.13 meV per atom in nine of ten, but about one magnetic run in fifty ended in another state."}, "notes": ["The moments are spins alone, and a site's is that within a sphere whose radius is about 0.4 of its atom's shortest bond.", "A label such as Nb1 counts that element's sites, in the structure's order.", "The values with spin–orbit coupling rest on a further run, with no atom moved and the spins started along c. All the others leave it out.", "Moments that are too large can reverse the polarisation's sign, as they do in iron.", "In our tests r²SCAN made most magnetic metals' net moments too large, a few by over half. A weak moment can be several times too large, and even a large one may not be real."], "caution": "Some of these results are doubtful; see the notes after them.", "structure": {"cell": {"a": 6.842, "c": 6.54}, "sites": [["Nb", "4f", 0.1413, 0.1413, 0], ["Nb", "4g", 0.3032, 0.6968, 0], ["Ni", "8j", 0.3739, 0.3739, 0.1937], ["Sn", "4d", 0, 0.5, 0.25]], "relaxed_in": "r²SCAN", "starting_structure": "a guess, made by putting other elements into another crystal's structure, and relaxing or resizing it with learned potentials"}, "values": {"magnetic_order": "ferromagnetic", "kind_of_order_is_decided_in_this_method": false, "net_moment_μB_per_formula_unit": 0.38, "magnetisation_T": 0.058, "site_moments_μB": {"Nb1": 0.12, "Ni": 0.1}, "spin_polarisation_at_fermi_level_percent": -27, "with_spin_orbit": {"net_spin_moment_μB_per_formula_unit": 0.4}, "without_it_on_the_same_k_points": {"net_spin_moment_μB_per_formula_unit": 0.41}, "list_of_orders": [{"order": "parallel spins", "energy_meV_per_magnetic_atom": 0}, {"order": "no moments", "energy_meV_per_magnetic_atom": 1.4}]}, "ground_state": {"method": "r²SCAN", "program": "dft", "energy_above_hull_meV_per_atom": 17}, "notes_on_the_results": {"notes": ["By their coarse meshes of k-points, the list's energies can be several meV off.", "The polarisation is averaged over about 0.1 eV, and is negative since it favours the minority spin.", "The magnetic order is undecided, since the lowest states are too close to rank with confidence. One of them has no moments, and the values are for another. DFT often gives a metal weak moments that the real one lacks, so this one's may not be real.", "No state is clearly lower than this one, of those found from seven collinear starts. The list's distances and energies, per magnetic atom, are from rougher runs with fewer k-points, on the structure relaxed from parallel spins. With the full k-points, and relaxed only where that promised a gain, the best other state lies 1.1 meV per magnetic atom higher. One rougher run, whose opposed spins are slight within the atomic spheres, ended 0.1 meV per magnetic atom below parallel spins, and isn't counted among the other states. The atoms that count as magnetic here are half of the Nb and all of the Ni."]}}